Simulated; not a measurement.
{"series": "Wet etching by HF with HCl, with 3 further water molecules: Ge(GeH₃)–GeH₃, with H or OH on the centre", "what_changes": "the number of OH groups on the centre", "about": "These values are gathered from the members' own records, and the series may have further members that aren't given here. A pair of members is compared in the methods that have both. The methods disagree on it if two put it in opposite orders, each by more than any stated margin, and it's otherwise too close to tell if one is within that margin. Signs are counted likewise. A percentage is null where the mean size is within the margin. Agreement between methods doesn't show that they're right.", "quantities": [{"quantity": "the free-energy barrier at 25 °C, in kJ/mol, as the largest rise from the separate reactants, their complex or an intermediate", "methods_and_checks": ["Each cluster is a free molecule, whose name gives the bond that breaks after a dash, or as atoms 1 and 2 of its SMILES, and one step's rate isn't a film's etch rate. The functionals' values are def2-TZVPD single points by PySCF 2.15.1, in SMD water unless another continuum is named, on B3LYP-D4's structures, which a learned potential proposed, and with B3LYP-D4's vibrations. Any CCSD(T) is Psi4 1.11's DLPNO, with MP2's correction to the basis limit and ωB97M-V's solvation. The separate reactants are the cluster alone, and the etchant with its waters, each at 1 mol/L but for water, which is pure. Every method's barrier is along the path whose top is the lowest found by ωB97M-V, though it may start from a minimum beside that path, and every method's highest free energy is on that same path, which needn't be the lowest by the other methods. These calculations missed their check against measurements. ωB97M-V's barriers are 13 kJ/mol (17%) off on average for molecules in water, and order 49 of 53 clearly different pairs rightly, but its differences are about as far off as the measured ones are large. Against films' etch rates it's 27 kJ/mol (30%) off for Si, Ge and their compounds, and 44 (54%) too low for metals' oxides. It orders only 24 of 35 clear pairs of films rightly, and wrongly makes nitride faster than silica in dilute HF, and Ge slower than Si in H₂O₂.", "The etchant's parts start together, and the cost of bringing them together from a dilute bath is left out."], "members": [{"member": "GeH₂(GeH₃)–GeH₃", "note": "Direct. Its zero leaves out the coming together of Cl⁻, H₃O⁺ and HF from a dilute bath, whose free energy is +45 kJ/mol by ωB97M-V at 1 mol/L, from three waters round each.", "ωB97M-V": 162.7, "PBE0-D3(BJ)": 161.2, "r²SCAN-D4": 153.8, "LC-ωPBE-D3(BJ)": 172.2, "ωB97M-V in C-PCM": 173.8}, {"member": "Ge(GeH₃)(OH)₂–GeH₃", "note": "Associative. Its zero leaves out the coming together of Cl⁻, H₃O⁺ and HF from a dilute bath, whose free energy is +45 kJ/mol by ωB97M-V at 1 mol/L, from three waters round each.", "ωB97M-V": 139.4, "PBE0-D3(BJ)": 140.6, "r²SCAN-D4": 134.2, "LC-ωPBE-D3(BJ)": 157.9, "ωB97M-V in C-PCM": 152.6}], "agreement": {"margin": 4.0, "all methods": {"on_each_member's_sign": {"agree": 2, "disagree": 0}, "on_each_pair's_order": {"agree": 1, "disagree": 0}}, "PBE0-D3(BJ) against ωB97M-V": {"on_each_member's_sign": {"agree": 2, "disagree": 0}, "on_each_pair's_order": {"agree": 1, "disagree": 0}, "mean_difference": -0.15, "mean_absolute_difference_as_percent_of_the_mean_size": 0.9, "mean_absolute_difference_in_changes_between_members_as_percent_of_their_mean_size": 11.6}, "r²SCAN-D4 against ωB97M-V": {"on_each_member's_sign": {"agree": 2, "disagree": 0}, "on_each_pair's_order": {"agree": 1, "disagree": 0}, "mean_difference": -7.05, "mean_absolute_difference_as_percent_of_the_mean_size": 4.7, "mean_absolute_difference_in_changes_between_members_as_percent_of_their_mean_size": 15.9}, "LC-ωPBE-D3(BJ) against ωB97M-V": {"on_each_member's_sign": {"agree": 2, "disagree": 0}, "on_each_pair's_order": {"agree": 1, "disagree": 0}, "mean_difference": 14.0, "mean_absolute_difference_as_percent_of_the_mean_size": 9.3, "mean_absolute_difference_in_changes_between_members_as_percent_of_their_mean_size": 38.6}, "ωB97M-V in C-PCM against ωB97M-V": {"on_each_member's_sign": {"agree": 2, "disagree": 0}, "on_each_pair's_order": {"agree": 1, "disagree": 0}, "mean_difference": 12.2, "mean_absolute_difference_as_percent_of_the_mean_size": 8.0, "mean_absolute_difference_in_changes_between_members_as_percent_of_their_mean_size": 9.0}}}, {"quantity": "the path's highest free energy above the separate reactants at 25 °C, in kJ/mol", "methods_and_checks": ["Each cluster is a free molecule, whose name gives the bond that breaks after a dash, or as atoms 1 and 2 of its SMILES, and one step's rate isn't a film's etch rate. The functionals' values are def2-TZVPD single points by PySCF 2.15.1, in SMD water unless another continuum is named, on B3LYP-D4's structures, which a learned potential proposed, and with B3LYP-D4's vibrations. Any CCSD(T) is Psi4 1.11's DLPNO, with MP2's correction to the basis limit and ωB97M-V's solvation. The separate reactants are the cluster alone, and the etchant with its waters, each at 1 mol/L but for water, which is pure. Every method's barrier is along the path whose top is the lowest found by ωB97M-V, though it may start from a minimum beside that path, and every method's highest free energy is on that same path, which needn't be the lowest by the other methods. These calculations missed their check against measurements. ωB97M-V's barriers are 13 kJ/mol (17%) off on average for molecules in water, and order 49 of 53 clearly different pairs rightly, but its differences are about as far off as the measured ones are large. Against films' etch rates it's 27 kJ/mol (30%) off for Si, Ge and their compounds, and 44 (54%) too low for metals' oxides. It orders only 24 of 35 clear pairs of films rightly, and wrongly makes nitride faster than silica in dilute HF, and Ge slower than Si in H₂O₂.", "The etchant's parts start together, and the cost of bringing them together from a dilute bath is left out."], "members": [{"member": "GeH₂(GeH₃)–GeH₃", "ωB97M-V": 162.7, "PBE0-D3(BJ)": 161.2, "r²SCAN-D4": 153.8, "LC-ωPBE-D3(BJ)": 172.2, "ωB97M-V in C-PCM": 173.8}, {"member": "Ge(GeH₃)(OH)₂–GeH₃", "ωB97M-V": 136.3, "PBE0-D3(BJ)": 138.4, "r²SCAN-D4": 134.2, "LC-ωPBE-D3(BJ)": 157.9, "ωB97M-V in C-PCM": 146.7}], "agreement": {"margin": 4.0, "all methods": {"on_each_member's_sign": {"agree": 2, "disagree": 0}, "on_each_pair's_order": {"agree": 1, "disagree": 0}}, "PBE0-D3(BJ) against ωB97M-V": {"on_each_member's_sign": {"agree": 2, "disagree": 0}, "on_each_pair's_order": {"agree": 1, "disagree": 0}, "mean_difference": 0.3, "mean_absolute_difference_as_percent_of_the_mean_size": 1.2, "mean_absolute_difference_in_changes_between_members_as_percent_of_their_mean_size": 13.6}, "r²SCAN-D4 against ωB97M-V": {"on_each_member's_sign": {"agree": 2, "disagree": 0}, "on_each_pair's_order": {"agree": 1, "disagree": 0}, "mean_difference": -5.5, "mean_absolute_difference_as_percent_of_the_mean_size": 3.7, "mean_absolute_difference_in_changes_between_members_as_percent_of_their_mean_size": 25.8}, "LC-ωPBE-D3(BJ) against ωB97M-V": {"on_each_member's_sign": {"agree": 2, "disagree": 0}, "on_each_pair's_order": {"agree": 1, "disagree": 0}, "mean_difference": 15.5, "mean_absolute_difference_as_percent_of_the_mean_size": 10.4, "mean_absolute_difference_in_changes_between_members_as_percent_of_their_mean_size": 45.8}, "ωB97M-V in C-PCM against ωB97M-V": {"on_each_member's_sign": {"agree": 2, "disagree": 0}, "on_each_pair's_order": {"agree": 1, "disagree": 0}, "mean_difference": 10.8, "mean_absolute_difference_as_percent_of_the_mean_size": 7.2, "mean_absolute_difference_in_changes_between_members_as_percent_of_their_mean_size": 2.7}}}]}